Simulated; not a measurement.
{"series": "The size of an interstitial Mn in crystals with a gap, at the charge 0", "what_changes": "the host", "about": "These values are gathered from the members' own records, and the series may have further members that aren't given here. A pair of members is compared in the methods that have both. The methods disagree on it if two put it in opposite orders, each by more than any stated margin, and it's otherwise too close to tell if one is within that margin. Signs are counted likewise. A percentage is null where the mean size is within the margin. Agreement between methods doesn't show that they're right.", "quantities": [{"quantity": "the relaxation volume, in Å³", "methods_and_checks": ["Plane-wave PAW DFT, from supercells' stresses, with each method on its own lattice. Against measurements, and as a share of their mean size, HSE06 missed the volumes of 12 dopants in Si, Ge, GaAs and diamond by 20% on average, the pressure shifts of 16 levels in Si, Ge, GaAs and InP by 19%, and the traceless dipoles of 6 defects in Si and diamond by 26%, with every clear sign right. Most of those levels' shifts are largely the band's own. No other host was checked, and so no oxide or nitride."], "members": [{"member": "SiGe ordered as zinc blende", "HSE06": 5.9, "DD-r²SCAN": 5.4, "r²SCAN": 5.0}, {"member": "silicon", "HSE06": 3.5, "DD-r²SCAN": 2.8, "r²SCAN": 2.1}], "agreement": {"margin": 0.7, "all methods": {"on_each_member's_sign": {"agree": 2, "disagree": 0}, "on_each_pair's_order": {"agree": 1, "disagree": 0}}, "DD-r²SCAN against HSE06": {"on_each_member's_sign": {"agree": 2, "disagree": 0}, "on_each_pair's_order": {"agree": 1, "disagree": 0}, "mean_difference": -0.6, "mean_absolute_difference_as_percent_of_the_mean_size": 12.8, "mean_absolute_difference_in_changes_between_members_as_percent_of_their_mean_size": 8.3}, "r²SCAN against HSE06": {"on_each_member's_sign": {"agree": 2, "disagree": 0}, "on_each_pair's_order": {"agree": 1, "disagree": 0}, "mean_difference": -1.15, "mean_absolute_difference_as_percent_of_the_mean_size": 24.5, "mean_absolute_difference_in_changes_between_members_as_percent_of_their_mean_size": 20.8}}}]}